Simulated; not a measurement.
{"reaction": "Mo(CO)5 + SiH2Cl2 → Mo(SiH2Cl)Cl(CO)5", "what": "Oxidative addition in the gas: the metal inserts into the Si–Cl bond of SiH2Cl2.", "about": "One reaction of two uncharged molecules in the gas. The first is a precursor for atomic layer or chemical vapour deposition, a fragment of one or the product of its earlier exchanges, and the other a co-reactant, etchant, by-product or radical that it may meet. Such reactions run where doses overlap, and are only analogues of those on a surface. The reaction was listed by rule, so the same pair may react faster in another way, and its molecules may never have been made. Each is taken as a monomer, though some, such as BH3 and many of Al's, dimerise. Formulas show which atoms are joined, and no multiple bonds.", "method": {"program": "PySCF 2.15.1, in Gaussian basis sets with density fitting. Elements beyond Kr have scalar-relativistic core potentials, and lighter ones no relativity.", "search": "The learned potential OrbMol-v2 searched each molecule's shapes, conformers and spins. It sought the path from random guesses with the bonds half made, and by drawing the free molecules together, and followed each saddle down on both sides. Isomers of one complex are taken to interconvert freely.", "structures": "The lowest few forms of each molecule and the lowest path's saddles were relaxed in ωB97X-D3(BJ), in def2-TZVP with def2-SVP on C and H. So were that path's intermediates, and the reactants' complex and the deepest one where the potential binds them by over 34 kJ/mol, in one whole spin. That functional also gave the harmonic vibrations (by finite differences), the dipoles, the Mayer bond orders and the Hirshfeld charges, whose free atoms are spherical, spin-restricted Hartree–Fock ones.", "energies": "Single points on those structures in def2-TZVPD, with no counterpoise correction. ωB97M-V is the main method, and each molecule has the spin that is lowest in it. Open shells are unrestricted, and so is a singlet saddle, pair's complex or molecule with a partly filled d shell, where ωB97X-D3(BJ) finds that lower. Those states were tested for stability only in that functional, from which the others start. The d⁰ molecules of Cr, Ru and Os were tested too, unless a doubt says otherwise, but are taken as open shells only where all four functionals prefer that by 8 kJ/mol or more, since exact exchange favours it. Other singlet molecules are restricted and untested. r²SCAN has no exact exchange, and usually puts barriers too low. Spin–orbit coupling is left out, but for the levels of free O, OH and halogen atoms, which are from separate first-order PBE0 runs in our DFT code.", "thermal_terms": "Ideal gases at 1 bar, of rigid rotors with unscaled harmonic vibrations, each in one conformer. The entropy of modes under about 100 cm⁻¹ is damped by Grimme's formula. All the methods share these terms.", "rates": "Transition-state theory from the free reactants over each saddle, with Eckart's tunnelling. That is in series with their meeting, as hard spheres 5 Å across, and with the products' parting, by detailed balance with such a meeting (or for a single product, with its falling apart at kT/h). They're forward rates, in the limit of high pressure, with any complex in a steady state. An error of 10 kJ/mol changes one eightfold at 300 °C. The shared entropies' error can be tenfold too, and isn't in the spread."}, "known_errors": ["Against measurements on small molecules, ωB97M-V missed three of our five marks. Its reaction enthalpies are off by 7 kJ/mol on average (8%) in 27 cases with no transition metal, which passed, and by 20 (24%) in 14 with one, which missed. Its 16 rates of abstraction are off threefold on average, which passed. Its 12 other rates are off twentyfold, and their changes between like cases by 106%, which missed. The worst are its only two of transition metals: Ti(NMe2)4 with NH3 is ten million times too slow, for no known reason, and Fe(CO)4 with H2, which changes spin, 20,000 times too fast. Its 20 activation energies are off by 7 kJ/mol (42%), which missed. In that order CCSD(T), which lacks that Ti case, is off by 6%, 16%, elevenfold, eightfold and 21%. Four more cases have no calculated rate. Nearly all the rates are of silanes and germanes, and none is of Mo, W, Ru, Rh or Ir, nor of an exchange between centres, a silylation, an addition to an oxo or a transfer of O.", "In 47 random cases with a rate, most of them small, a separate search from other random starts gave one over ten times higher in 1 (2%), by 300,000 times, and over ten times lower in 2.", "DFT refines only the potential's lowest saddle for a stage, unless that fails. "], "molecules": {"Mo(CO)5": {"spin": "singlet", "charges_e": ["Mo +0.27"], "dipole_D": 2.78, "symmetry_number": 4}, "SiH2Cl2": {"spin": "singlet", "reacting_bonds": ["Si–Cl 2.04 Å, order 1.18"], "charges_e": ["Si +0.35"], "dipole_D": 1.23, "symmetry_number": 2}, "Mo(SiH2Cl)Cl(CO)5": {"spin": "singlet", "reacting_bonds": ["Mo–Si 2.56 Å, order 0.80", "Mo–Cl 2.47 Å, order 0.99"], "charges_e": ["Mo +0.24"], "dipole_D": 1.91, "symmetry_number": 1}}, "the_parted_bond_in_the_product": "Si–Cl 4.72 Å, order 0.02", "reaction_enthalpy_at_298_K_kJ_mol": {"ωB97M-V": -17.4, "PW6B95-D3(BJ)": 0.2, "PBE0-D3(BJ)": -2.0, "r²SCAN-D4": 5.5, "range": "22.9 kJ/mol, of values near zero", "signs": "differ"}, "of_which_zero_point_kJ_mol": 3.5, "reaction_entropy_at_298_K_J_mol_K": -163.1, "ωB97M-V_reaction_free_energy_at_1_bar_kJ_mol": {"100 °C": 44.0, "200 °C": 61.0, "300 °C": 77.7, "400 °C": 94.4}, "paths": [{"whole_spin": "singlet", "tries": 128, "path": "The lowest found. A lower one may exist.", "stages": [{"saddle_between": "the reactants' complex and the product, by descents on the potential, whose saddle is like this one", "imaginary_mode_cm-1": "168i", "enthalpy_over_the_free_reactants_at_298_K_kJ_mol": {"ωB97M-V": 8.6, "PW6B95-D3(BJ)": 7.9, "PBE0-D3(BJ)": 10.0, "r²SCAN-D4": 13.3, "range": "5.4 kJ/mol, 54% of their mean size", "signs": "agree"}, "of_which_zero_point_kJ_mol": 3.7, "entropy_at_298_K_J_mol_K": -177.2, "parting": ["Si–Cl 2.19 Å, order 0.82"], "forming": ["Mo–Si 2.93 Å, order 0.31", "Mo–Cl 2.55 Å, order 0.46"], "charge_on_the_first_reactants_atoms_e": 0.05, "structure_Å": "Mo 0.00 0.00 0.00; C -0.08 0.26 2.08; O -0.07 0.43 3.20; C -0.74 1.92 -0.28; O -1.12 2.98 -0.44; C 1.87 0.66 0.07; O 2.95 1.04 0.11; C 0.34 0.05 -2.00; O 0.64 0.21 -3.09; C 0.79 -1.86 0.38; O 1.30 -2.83 0.67; Cl -2.44 -0.72 0.21; Si -1.71 -1.83 -1.52; H -2.59 -2.97 -1.20; H -2.19 -0.94 -2.58; Cl -0.16 -2.95 -2.35"}], "lowest_complexes_found": [{"what": "the reactants' complex", "enthalpy_over_the_free_reactants_at_298_K_kJ_mol": {"ωB97M-V": -85.5, "PW6B95-D3(BJ)": -75.3, "PBE0-D3(BJ)": -81.6, "r²SCAN-D4": -71.8, "range": "13.7 kJ/mol, 17% of their mean size", "signs": "agree"}, "entropy_at_298_K_J_mol_K": -165.5, "parting": ["Si–Cl 2.06 Å, order 1.16"], "forming": ["Mo–Si 2.56 Å, order 0.59", "Mo–Cl 3.94 Å, order 0.03"], "other_bonds_between_the_two": ["Mo–H 1.77 Å, order 0.44"], "charge_on_the_first_reactants_atoms_e": 0.16}]}], "rates": {"°C": [100, 200, 300, 400], "log10_rate_constant_cm3_per_molecule_and_s": {"ωB97M-V": [-16.9, -16.5, -16.2, -16.0], "PW6B95-D3(BJ)": [-16.8, -16.5, -16.2, -16.0], "PBE0-D3(BJ)": [-17.1, -16.7, -16.4, -16.1], "r²SCAN-D4": [-17.6, -17.1, -16.7, -16.4], "range": [0.8, 0.6, 0.5, 0.4]}, "ωB97M-V_log10_chance_per_collision": [-7.3, -7.0, -6.8, -6.6], "ωB97M-V_limited_at_300_°C_by": "a saddle", "ωB97M-V_tunnelling_factor_at_the_highest_saddle": [1.0, 1.0, 1.0, 1.0]}, "doubts": ["A single product has to lose its energy in collisions, so at a reactor's low pressure the rate can be far lower, or the product may fall apart in another way.", "Some of these results are doubtful; see the notes after them."], "notes_on_the_results": {"doubts": ["The product's values are for its lowest isomer, whose new ligands are 140° apart. The path may end in a higher isomer that has them side by side, and no way between the two was sought."]}, "run_times": ["search over shapes, conformers and spins, with the learned potential OrbMol-v2, 3 runs (5 to 16 atoms): 13 to 121 s each on 4 vCPUs (AMD EPYC, Intel Xeon).", "ωB97X-D3(BJ) relaxations and vibrations, and single points in four functionals, in PySCF (11 atoms): 1,636 s on 8 vCPUs (AMD EPYC).", "ωB97X-D3(BJ) relaxations and vibrations, and single points in four functionals, in PySCF (5 atoms): 66 s on 4 vCPUs (AMD EPYC).", "ωB97X-D3(BJ) relaxations and vibrations, and single points in four functionals, in PySCF (16 atoms): 6,139 s on 16 vCPUs (AMD EPYC).", "search for a reaction's path, with the learned potential OrbMol-v2, 2 runs (16 atoms): 318 to 423 s each on 16 vCPUs (AMD EPYC, Intel Xeon).", "ωB97X-D3(BJ) saddle search and vibrations, and single points in four functionals, in PySCF (16 atoms): 1,813 s on 16 vCPUs (AMD EPYC).", "ωB97X-D3(BJ) relaxation of a complex, its vibrations, and single points in four functionals, in PySCF (16 atoms): 2,462 s on 16 vCPUs (Intel Xeon)."]}